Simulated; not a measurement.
{"material": "P-3m1 GeSb₄Te₇(0001) on Fm-3m MgO(100)", "family": "junctions of semiconductors and insulators", "design": {"substrate": "MgO", "film": "GeSb4Te7", "fit": 1}, "method": "Our DFT code. r²SCAN+rVV10 with PAW at 480 eV and a dipole correction, on two stoichiometric slabs that meet at one interface, in vacuum. A metal's slab is about 12 Å thick, and another's about 18 to 22 Å, or less in the densest crystals. The learned potential PET-MAD, with D3, thins the strained film, relaxes each slab's far face, and searches the placings of a few stored endings. It moves a magnetic metal, and some other magnets, only as a whole, and those thin as a usual metal does. For up to three pairs of endings, DFT then relaxes up to 6 Å on each side of the interface, with the rest of the film rigid, and the same atoms of each slab alone. The values are those of the pair with the highest work of separation less the cost of its two cuts, which is the potential's less what the bare slabs gain in DFT. Band edges are the unstrained bulk crystals' in HSE06, plus spin–orbit shifts from r²SCAN in VASP where an element is as heavy as Cu (in a magnet, only with Se, Br, Te or I). They are lined up by the atoms' potentials in each slab's middle, and followed to the interface along any field there. Where a metal's carriers enter r²SCAN's own bands, they are read just behind the relaxed atoms. The crystals were relaxed once beforehand in VASP's r²SCAN+rVV10, and PET-MAD ranked their faces.", "check_against_measurements": {"summary": "The valence offsets were compared with published measurements on 103 pairs, whatever face was measured, and the conduction offsets on 40, many of them derived from measured gaps. They were 0.91 and 0.93 eV off (root mean square). Half of the valence offsets were within 0.38 eV, but 19 missed by over 1 eV, and the worst by 3.9 eV. Sorted afterwards, those with a face that is said to be made neutral by a partly filled plane, or with a warning of a field, did no better than predicting no change, and those with a gap of over 6 eV were about 1.2 eV off. The work and the dipole are unchecked. About a fifth of the library was added after this comparison: most of its magnets, ordered alloys and semimetals, every crystal of over 24 atoms, and those with Pr, Nd or a noble gas.", "properties": {"valence offset": {"bar": "missed, with a mean error in a change of 0.92 eV, against a bar of 0.35 and 1.76 for predicting no change", "least_change_taken_as_resolved": "0.95 eV"}, "conduction offset": {"bar": "missed, with a mean error in a change of 0.70 eV, against a bar of 0.35 and 1.42 for predicting no change", "least_change_taken_as_resolved": "0.95 eV"}}}, "known_limit": "Our DFT code often warns that a k-mesh, which is shifted off Γ, lacks the crystal's symmetry. For 107 bulk crystals with that warning, the HSE06 gaps were within 0.1 eV of VASP's. Its effect on the slabs is untested.", "no_result": "The band edges of bulk GeSb₄Te₇ couldn't be calculated, so no DFT was run on the interface. The electrons did not reach self-consistency.", "run_times": ["r²SCAN+rVV10 potentials and edges of a bulk crystal in our DFT code, 2 runs (2 to 12 atoms): 6 to 17 s each on 16 vCPUs (AMD EPYC, Intel Xeon).", "HSE06 band edges of a bulk crystal in our DFT code, 2 runs (2 to 12 atoms): 4 to 36 s each on 16 vCPUs (AMD EPYC).", "a step, with no result: 393 s on 16 vCPUs (AMD EPYC).", "structure search with the learned potential PET-MAD and D3 (222 atoms): 300 s on 16 vCPUs (AMD EPYC)."]}